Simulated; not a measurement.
{"formula": "Sc3Pd3Ge2Si", "space_group": "P-62m", "property": "Bader charges", "method": {"name": "r²SCAN, with Bader's analysis of the density", "program": "our DFT code", "known_error": "In our tests on over 100 crystals, our DFT code's and VASP's mean charges of an element differed by 0.01 e in the median, and by about 0.3 e at most, in perchlorates, where our DFT code's match a calculation with all the electrons."}, "notes": ["A Bader charge is not an oxidation state: in a salt it's usually smaller, and in an alloy it also counts how the atoms share the space.", "Our own script averages the atoms' charges, and gives any maximum of the density on a bond between two like atoms of a non-metal or metalloid to those atoms.", "Electrons between the atoms, as in an electride, count as an atom's unless the density has a maximum there."], "structure": {"cell": {"a": 6.702, "c": 3.882}, "sites": [["Sc", "3f", 0.4207, 0, 0], ["Pd", "3g", 0.7571, 0, 0.5], ["Ge", "2d", "1/3", "2/3", 0.5], ["Si", "1a", 0, 0, 0]], "relaxed_in": "r²SCAN", "starting_structure": "a guess, made by putting other elements into another crystal's structure, and relaxing or resizing it with learned potentials"}, "values": {"mean_charges_e": {"Sc": 1.6, "Pd": -0.87, "Ge": -1.07, "Si": -0.04}, "mean_basin_volumes_Å3": {"Sc": 11.0, "Pd": 20.0, "Ge": 21.4, "Si": 15.3}}, "ground_state": {"method": "r²SCAN", "program": "our DFT code", "energy_above_hull_meV_per_atom": 0, "magnetic_order": "none"}, "run_times": {"this_property": ["Our DFT code, r²SCAN single point with Bader charges (9 atoms, 832 k-points): 35 s on 4 vCPUs (AMD EPYC)."]}}